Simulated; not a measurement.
{"material": "R-3m MgAl₂Se₄(0001) on P-3m1 Pd₃P₂S₈(0001)", "family": "junctions of semiconductors and insulators", "design": {"substrate": "Pd3P2S8", "film": "MgAl2Se4", "fit": 1}, "method": "One abrupt interface between two stoichiometric slabs in vacuum, at 0 K, with the film strained to the substrate. Indices are on the axes of each space group's standard setting. Each crystal was relaxed beforehand in r²SCAN+rVV10 in VASP. The learned potential PET-MAD ranked its faces and endings, and with D3 chose the arrangement, and but for magnetic metals and some other magnets set the film's thinning and inner displacements and each slab's far face, which DFT holds as they are. r²SCAN+rVV10 in our DFT code (PAW, 480 eV, dipole correction) relaxed up to 6 Å on each side of the interface, and the same atoms of each slab alone, for up to three pairs of endings. The values are those of the pair with the highest work of separation less the cost of its two cuts, which is the potential's less what the bare slabs gain in DFT. Band edges are those of the unstrained bulk crystals in HSE06, plus any spin–orbit shift from r²SCAN in VASP, lined up by the atoms' potentials in each slab's middle, and followed to the interface along any field there.", "check_against_measurements": {"summary": "The valence offsets were compared with published measurements on 103 pairs, whatever face was measured, and the conduction offsets on 40, many of them derived from measured gaps. They were 0.91 and 0.93 eV off (root mean square). Half of the valence offsets were within 0.38 eV, but 19 missed by over 1 eV, and the worst by 3.9 eV. Sorted afterwards, those with a face that is said to be made neutral by a partly filled plane, or with a warning of a field, did no better than predicting no change, and those with a gap of over 6 eV were about 1.2 eV off. The work and the dipole are unchecked. About a fifth of the library was added after this comparison: most of its magnets, ordered alloys and semimetals, every crystal of over 24 atoms, and those with Pr, Nd or a noble gas.", "properties": {"valence offset": {"bar": "missed, with a mean error in a change of 0.92 eV, against a bar of 0.35 and 1.76 for predicting no change", "least_change_taken_as_resolved": "0.95 eV"}, "conduction offset": {"bar": "missed, with a mean error in a change of 0.70 eV, against a bar of 0.35 and 1.42 for predicting no change", "least_change_taken_as_resolved": "0.95 eV"}}}, "known_limit": "Our DFT code often warns that a k-mesh, which is shifted off Γ, lacks the crystal's symmetry. For 107 bulk crystals with that warning, the HSE06 gaps were within 0.1 eV of VASP's. Its effect on the slabs is untested.", "warnings": ["Nothing tests how far the two crystals would react in time, or whether this interface could be grown. Other faces, endings or oxygen contents can give very different values."], "substrate": {"formula": "Pd3P2S8", "space_group": "P-3m1", "lattice_lengths_A": [6.863, 6.863, 7.261], "face": "(0001)", "cells_in_the_ending": 1, "outer_planes_before_relaxing": "S, P at 1.9 Å, S₃ at 3.0 Å", "on_the_relaxed_bare_face": "each element's outermost atom lies at a depth of 0.0 Å for S, 1.9 Å for P and 4.3 Å for Pd", "hse06_gap_eV": 2.52, "r2scan_rvv10_gap_without_spin_orbit_coupling_eV": 1.69, "spin_orbit_coupling_included": true, "bare_ionisation_energy_eV": 7.01, "bare_electron_affinity_eV": 4.49}, "film": {"formula": "MgAl2Se4", "space_group": "R-3m", "lattice_lengths_A": [3.874, 3.874, 38.571], "face": "(0001)", "cells_in_the_ending": 1, "outer_planes_before_relaxing": "Se, Al at 1.1 Å", "on_the_relaxed_bare_face": "each element's outermost atom lies at a depth of 0.0 Å for Se, 1.0 Å for Al and 4.7 Å for Mg", "note": "The lattice lengths are the unstrained crystal's, and the bare levels the strained film's.", "hse06_gap_eV": 1.96, "r2scan_rvv10_gap_without_spin_orbit_coupling_eV": 1.75, "spin_orbit_coupling_included": true, "bare_ionisation_energy_eV": 5.46, "bare_electron_affinity_eV": 3.51}, "fit": "3 cells of MgAl₂Se₄(0001) on 1 of Pd₃P₂S₈(0001), with [1-100] along [11-20], in 40.8 Å² and 81 atoms; the film is strained by +2.3% and +2.3% in the plane and −1.0% along its normal", "values": {"valence_offset_eV": 1.6, "conduction_offset_eV": 1.03, "work_of_separation_J_per_m2": 0.09, "shortest_distance_across_A": 3.71, "interface_dipole_eV": 0.04, "alignment": "staggered (type II), with the lower conduction edge in Pd₃P₂S₈ and the higher valence edge in MgAl₂Se₄"}, "standard_errors": {}, "definitions": {"valence_offset_eV": "The film's valence edge less the substrate's.", "conduction_offset_eV": "The film's conduction edge less the substrate's.", "work_of_separation_J_per_m2": "The energy to part the interface into two relaxed slabs, with the film still strained.", "shortest_distance_across_A": "The shortest distance between an atom of the substrate and one of the film.", "interface_dipole_eV": "How far joining raises the film's levels against the substrate's, from where a common vacuum level puts them."}, "search": ["the learned potential PET-MAD, with D3's dispersion, relaxed 32 placings, and has a work of separation of 0.10 J/m² for this one", "Pd₃P₂S₈ ends, before relaxing and in one cell of its face, in S, P at 1.9 Å, S₃ at 3.0 Å", "MgAl₂Se₄ ends, before relaxing and in one cell of its face, in Se, Al at 1.1 Å"], "other_endings": [], "bonding": "shortest distance across 3.71 Å (Se–S, the film's atom first); contacts within 1.17 times their covalent radii and 0.7 Å of both atoms' shortest: none", "structure": {"cell_A": [[6.863, 0.0, 0.0], [-3.432, 5.944, 0.0], [0.0, 0.0, 61.44]], "symbols": "S P S S S Pd Pd Pd S S S P S S P S S S Pd Pd Pd S S S P S S P S S S Pd Pd Pd S S S P S Se Al Se Mg Se Al Se Se Al Se Mg Se Al Se Se Al Se Mg Se Al Se Se Al Se Mg Se Al Se Se Al Se Mg Se Al Se Se Al Se Mg Se Al Se", "substrate_atoms": 39, "positions_from_the_learned_potential_A": [[3.43, 1.98, 6.59], [3.43, 1.99, 8.49], [3.43, 3.82, 9.56], [1.84, 1.07, 9.56], [5.02, 1.07, 9.56], [-1.71, 2.98, 10.92], [1.71, 2.98, 10.91], [3.43, 0.0, 10.91], [0.0, 2.13, 12.27], [1.58, 4.88, 12.27], [-1.59, 4.88, 12.27], [-0.0, 3.96, 13.33], [3.43, 1.98, 13.85], [-0.0, 3.96, 15.23], [3.43, 1.98, 15.76], [3.43, 3.81, 16.81], [1.85, 1.07, 16.81], [5.02, 1.07, 16.81], [5.15, 2.97, 18.17], [1.72, 2.97, 18.17], [3.43, 0.0, 18.17], [-0.0, 2.13, 19.54], [1.59, 4.88, 19.54], [-1.59, 4.88, 19.54], [-0.0, 3.96, 20.59], [3.43, 1.98, 21.11], [-0.0, 3.96, 22.5], [3.43, 1.98, 23.02], [3.43, 3.82, 24.08], [1.84, 1.06, 24.07], [5.02, 1.06, 24.08], [5.14, 2.97, 25.43], [1.72, 2.97, 25.43], [3.43, 0.0, 25.43], [0.0, 2.12, 26.78], [1.58, 4.88, 26.78], [-1.59, 4.88, 26.78], [-0.0, 3.96, 27.84], [-0.0, 3.95, 29.74], [-3.38, 5.9, 54.85], [-2.24, 3.91, 53.83], [-2.24, 3.92, 51.54], [-3.39, 5.9, 50.13], [2.33, 3.92, 48.72], [-1.1, 5.91, 46.43], [-3.39, 5.91, 45.42], [2.33, 3.93, 42.12], [-3.39, 5.91, 41.1], [-3.39, 5.9, 38.81], [-1.1, 5.9, 37.4], [-2.24, 3.92, 36.01], [-2.24, 3.91, 33.71], [-1.11, 5.9, 32.7], [3.48, 1.93, 54.85], [1.19, 5.9, 53.83], [1.19, 5.9, 51.54], [3.48, 1.94, 50.13], [-1.1, 5.91, 48.72], [-1.1, 1.94, 46.43], [3.48, 1.94, 45.42], [-1.1, 5.91, 42.12], [3.48, 1.94, 41.1], [3.48, 1.94, 38.81], [-1.1, 1.94, 37.4], [1.19, 5.9, 36.01], [1.18, 5.89, 33.71], [-1.11, 1.92, 32.7], [0.05, 3.92, 54.85], [1.19, 1.93, 53.83], [1.19, 1.94, 51.54], [0.04, 3.92, 50.13], [-1.1, 1.94, 48.72], [2.33, 3.92, 46.43], [0.05, 3.92, 45.42], [-1.1, 1.95, 42.12], [0.05, 3.92, 41.1], [0.04, 3.92, 38.81], [2.33, 3.92, 37.4], [1.19, 1.94, 36.01], [1.18, 1.93, 33.71], [2.34, 3.91, 32.71]], "relaxed_positions_A": [[3.43, 1.98, 6.59], [3.43, 1.99, 8.49], [3.43, 3.82, 9.56], [1.84, 1.07, 9.56], [5.02, 1.07, 9.56], [-1.71, 2.98, 10.92], [1.71, 2.98, 10.91], [3.43, 0.0, 10.91], [0.0, 2.13, 12.27], [1.58, 4.88, 12.27], [-1.59, 4.88, 12.27], [0.0, 3.96, 13.33], [3.43, 1.98, 13.85], [0.0, 3.96, 15.23], [3.43, 1.98, 15.76], [3.43, 3.81, 16.81], [1.85, 1.07, 16.81], [5.02, 1.07, 16.81], [5.15, 2.97, 18.17], [1.72, 2.97, 18.17], [3.43, 0.0, 18.17], [0.0, 2.13, 19.54], [1.59, 4.88, 19.54], [-1.59, 4.88, 19.54], [0.0, 3.96, 20.59], [3.43, 1.98, 21.11], [0.0, 3.96, 22.5], [3.43, 1.98, 23.02], [3.43, 3.82, 24.07], [1.84, 1.06, 24.07], [5.02, 1.06, 24.07], [5.15, 2.97, 25.43], [1.71, 2.97, 25.43], [3.43, -0.01, 25.43], [-0.0, 2.13, 26.79], [1.58, 4.87, 26.79], [-1.58, 4.87, 26.79], [0.0, 3.96, 27.87], [0.0, 3.96, 29.76], [-3.39, 5.89, 54.87], [-2.24, 3.91, 53.85], [-2.25, 3.92, 51.56], [-3.39, 5.9, 50.15], [2.33, 3.92, 48.74], [-1.1, 5.9, 46.45], [-3.39, 5.9, 45.44], [2.33, 3.92, 42.14], [-3.39, 5.9, 41.12], [-3.39, 5.9, 38.83], [-1.1, 5.9, 37.42], [-2.24, 3.92, 36.02], [-2.25, 3.92, 33.73], [-1.11, 5.9, 32.72], [3.48, 1.93, 54.87], [1.19, 5.89, 53.85], [1.19, 5.9, 51.56], [3.47, 1.94, 50.15], [-1.1, 5.9, 48.74], [-1.1, 1.94, 46.45], [3.48, 1.94, 45.44], [-1.1, 5.9, 42.14], [3.48, 1.94, 41.12], [3.47, 1.94, 38.83], [-1.1, 1.94, 37.42], [1.19, 5.9, 36.02], [1.18, 5.9, 33.73], [-1.11, 1.93, 32.71], [0.04, 3.91, 54.87], [1.19, 1.93, 53.85], [1.19, 1.94, 51.56], [0.04, 3.92, 50.15], [-1.1, 1.94, 48.74], [2.33, 3.92, 46.45], [0.04, 3.92, 45.44], [-1.1, 1.94, 42.14], [0.04, 3.92, 41.12], [0.04, 3.92, 38.83], [2.33, 3.92, 37.42], [1.19, 1.94, 36.02], [1.18, 1.94, 33.73], [2.33, 3.92, 32.71]], "largest_force_eV_per_A": 0.07}, "run_times": ["structure search with the learned potential PET-MAD and D3 (81 atoms): 178 s on 16 vCPUs (Intel Xeon).", "r²SCAN+rVV10 potentials and edges of a bulk crystal in our DFT code, 2 runs (7 to 13 atoms): 10 to 12 s each on 16 vCPUs (AMD EPYC, Intel Xeon).", "HSE06 band edges of a bulk crystal in our DFT code, 2 runs (7 to 13 atoms): 10 to 12 s each on 16 vCPUs (AMD EPYC).", "r²SCAN+rVV10 relaxation of a slab in our DFT code, 3 runs (39 to 81 atoms): 52 to 355 s each on 16 vCPUs (AMD EPYC, Intel Xeon).", "r²SCAN+rVV10 single point of a slab in our DFT code, 3 runs (39 to 81 atoms): 23 to 267 s each on 16 vCPUs (AMD EPYC, Intel Xeon)."]}